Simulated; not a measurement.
{"series": "The 180° wall on (10-10), the zigzag inversion boundary IDB*, in AlN, with O in place of N, with a charge of +1, at (0.667, 0.333, 0) of the non-polar parent's cell", "what_changes": "the biaxial strain", "about": "These values are gathered from the members' own records, and the series may have further members that aren't given here. A pair of members is compared in the methods that have both. The methods disagree on it if two put it in opposite orders, each by more than any stated margin, and it's otherwise too close to tell if one is within that margin. Signs are counted likewise. A percentage is null where the mean size is within the margin. Agreement between methods doesn't show that they're right.", "quantities": [{"quantity": "the defect's binding energy to the wall, in eV", "methods_and_checks": ["Plane-wave PAW DFT at 0 K in the DFT code. The structures are r²SCAN+rVV10's, and the other methods are single points on those, scaled to their own lattices. No measured binding energy was found. In cells of 1.5 to 2.25 times the area, those of 54 cases in wurtzites changed on average by 7% of their mean size (one more took another form), three in PbTiO₃ by 27% and nine in HfO₂ by 23%."], "members": [{"member": "−2%", "r²SCAN+rVV10": 0.155, "r²SCAN": 0.155, "PBEsol": 0.15, "LDA": 0.152, "HSE06": 0.159}, {"member": "0%", "r²SCAN+rVV10": 0.135, "r²SCAN": 0.135, "PBEsol": 0.131, "LDA": 0.133, "HSE06": 0.139}, {"member": "+2%", "r²SCAN+rVV10": 0.116, "r²SCAN": 0.116, "PBEsol": 0.113, "LDA": 0.114, "HSE06": 0.12}, {"member": "+4%", "r²SCAN+rVV10": 0.098, "r²SCAN": 0.098, "PBEsol": 0.094, "LDA": 0.095, "HSE06": 0.101}], "agreement": {"margin": 0.02, "all methods": {"on_each_member's_sign": {"agree": 4, "disagree": 0}, "on_each_pair's_order": {"agree": 3, "disagree": 0, "too_close_to_tell": 3}}, "r²SCAN against r²SCAN+rVV10": {"on_each_member's_sign": {"agree": 4, "disagree": 0}, "on_each_pair's_order": {"agree": 3, "disagree": 0, "too_close_to_tell": 3}, "mean_difference": 0.0, "mean_absolute_difference_as_percent_of_the_mean_size": 0.0, "mean_absolute_difference_in_changes_between_members_as_percent_of_their_mean_size": 0.0}, "PBEsol against r²SCAN+rVV10": {"on_each_member's_sign": {"agree": 4, "disagree": 0}, "on_each_pair's_order": {"agree": 3, "disagree": 0, "too_close_to_tell": 3}, "mean_difference": -0.004, "mean_absolute_difference_as_percent_of_the_mean_size": 3.2, "mean_absolute_difference_in_changes_between_members_as_percent_of_their_mean_size": 3.2}, "LDA against r²SCAN+rVV10": {"on_each_member's_sign": {"agree": 4, "disagree": 0}, "on_each_pair's_order": {"agree": 3, "disagree": 0, "too_close_to_tell": 3}, "mean_difference": -0.0025, "mean_absolute_difference_as_percent_of_the_mean_size": 2.0, "mean_absolute_difference_in_changes_between_members_as_percent_of_their_mean_size": 2.1}, "HSE06 against r²SCAN+rVV10": {"on_each_member's_sign": {"agree": 4, "disagree": 0}, "on_each_pair's_order": {"agree": 3, "disagree": 0, "too_close_to_tell": 3}, "mean_difference": 0.00375, "mean_absolute_difference_as_percent_of_the_mean_size": 3.0, "mean_absolute_difference_in_changes_between_members_as_percent_of_their_mean_size": 1.6}}}, {"quantity": "the barrier of the step through the defect, as the mean of its two directions, less the clean wall's, in eV", "methods_and_checks": ["Plane-wave PAW DFT at 0 K in the DFT code. The structures are r²SCAN+rVV10's, and the other methods are single points on those, scaled to their own lattices. These barriers are for a periodic cell, and none has been checked against a measurement. In AlN eight defects' effects on one changed by 100% of their mean size, on average, in a cell of twice the area. The wall was held flat, so that all the rows of atoms in one plane reverse together. A wall that moves row by row meets lower barriers."], "members": [{"member": "−2%", "r²SCAN+rVV10": -0.118, "r²SCAN": -0.112, "PBEsol": -0.122, "LDA": -0.133, "HSE06": -0.112}, {"member": "0%", "r²SCAN+rVV10": -0.089, "r²SCAN": -0.084, "PBEsol": -0.091, "LDA": -0.1, "HSE06": -0.084}, {"member": "+2%", "r²SCAN+rVV10": -0.074, "r²SCAN": -0.069, "PBEsol": -0.074, "LDA": -0.082, "HSE06": -0.068}, {"member": "+4%", "r²SCAN+rVV10": -0.063, "r²SCAN": -0.059, "PBEsol": -0.063, "LDA": -0.069, "HSE06": -0.058}], "agreement": {"margin": 0.02, "all methods": {"on_each_member's_sign": {"agree": 4, "disagree": 0}, "on_each_pair's_order": {"agree": 4, "disagree": 0, "too_close_to_tell": 2}}, "r²SCAN against r²SCAN+rVV10": {"on_each_member's_sign": {"agree": 4, "disagree": 0}, "on_each_pair's_order": {"agree": 4, "disagree": 0, "too_close_to_tell": 2}, "mean_difference": 0.005, "mean_absolute_difference_as_percent_of_the_mean_size": 5.8, "mean_absolute_difference_in_changes_between_members_as_percent_of_their_mean_size": 3.3}, "PBEsol against r²SCAN+rVV10": {"on_each_member's_sign": {"agree": 4, "disagree": 0}, "on_each_pair's_order": {"agree": 4, "disagree": 0, "too_close_to_tell": 2}, "mean_difference": -0.0015, "mean_absolute_difference_as_percent_of_the_mean_size": 1.7, "mean_absolute_difference_in_changes_between_members_as_percent_of_their_mean_size": 7.8}, "LDA against r²SCAN+rVV10": {"on_each_member's_sign": {"agree": 4, "disagree": 0}, "on_each_pair's_order": {"agree": 4, "disagree": 0, "too_close_to_tell": 2}, "mean_difference": -0.01, "mean_absolute_difference_as_percent_of_the_mean_size": 11.6, "mean_absolute_difference_in_changes_between_members_as_percent_of_their_mean_size": 16.7}, "HSE06 against r²SCAN+rVV10": {"on_each_member's_sign": {"agree": 4, "disagree": 0}, "on_each_pair's_order": {"agree": 4, "disagree": 0, "too_close_to_tell": 2}, "mean_difference": 0.0055, "mean_absolute_difference_as_percent_of_the_mean_size": 6.4, "mean_absolute_difference_in_changes_between_members_as_percent_of_their_mean_size": 2.2}}}, {"quantity": "the highest climb to pass the defect, in the harder direction, less the clean wall's barrier, in eV", "methods_and_checks": ["Plane-wave PAW DFT at 0 K in the DFT code. The structures are r²SCAN+rVV10's, and the other methods are single points on those, scaled to their own lattices. These barriers are for a periodic cell, and none has been checked against a measurement. In AlN eight defects' effects on one changed by 100% of their mean size, on average, in a cell of twice the area. The wall was held flat, so that all the rows of atoms in one plane reverse together. A wall that moves row by row meets lower barriers."], "members": [{"member": "−2%", "r²SCAN+rVV10": 0.205, "r²SCAN": 0.206, "PBEsol": 0.189, "LDA": 0.188, "HSE06": 0.207}, {"member": "0%", "r²SCAN+rVV10": 0.172, "r²SCAN": 0.173, "PBEsol": 0.159, "LDA": 0.158, "HSE06": 0.174}, {"member": "+2%", "r²SCAN+rVV10": 0.134, "r²SCAN": 0.136, "PBEsol": 0.124, "LDA": 0.123, "HSE06": 0.137}, {"member": "+4%", "r²SCAN+rVV10": 0.107, "r²SCAN": 0.106, "PBEsol": 0.102, "LDA": 0.104, "HSE06": 0.108}], "agreement": {"margin": 0.02, "all methods": {"on_each_member's_sign": {"agree": 4, "disagree": 0}, "on_each_pair's_order": {"agree": 5, "disagree": 0, "too_close_to_tell": 1}}, "r²SCAN against r²SCAN+rVV10": {"on_each_member's_sign": {"agree": 4, "disagree": 0}, "on_each_pair's_order": {"agree": 6, "disagree": 0}, "mean_difference": 0.00075, "mean_absolute_difference_as_percent_of_the_mean_size": 0.8, "mean_absolute_difference_in_changes_between_members_as_percent_of_their_mean_size": 2.7}, "PBEsol against r²SCAN+rVV10": {"on_each_member's_sign": {"agree": 4, "disagree": 0}, "on_each_pair's_order": {"agree": 6, "disagree": 0}, "mean_difference": -0.011, "mean_absolute_difference_as_percent_of_the_mean_size": 7.1, "mean_absolute_difference_in_changes_between_members_as_percent_of_their_mean_size": 10.8}, "LDA against r²SCAN+rVV10": {"on_each_member's_sign": {"agree": 4, "disagree": 0}, "on_each_pair's_order": {"agree": 5, "disagree": 0, "too_close_to_tell": 1}, "mean_difference": -0.0112, "mean_absolute_difference_as_percent_of_the_mean_size": 7.3, "mean_absolute_difference_in_changes_between_members_as_percent_of_their_mean_size": 13.6}, "HSE06 against r²SCAN+rVV10": {"on_each_member's_sign": {"agree": 4, "disagree": 0}, "on_each_pair's_order": {"agree": 6, "disagree": 0}, "mean_difference": 0.002, "mean_absolute_difference_as_percent_of_the_mean_size": 1.3, "mean_absolute_difference_in_changes_between_members_as_percent_of_their_mean_size": 1.8}}}]}